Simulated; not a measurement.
{"series": "Pairs of a vacancy of O with a defect on a site of O in polar orthorhombic HfO2, at the charge -4", "what_changes": "the partner", "about": "These values are gathered from the members' own records, and the series may have further members that aren't given here. A pair of members is compared in the methods that have both. The methods disagree on it if two put it in opposite orders, each by more than any stated margin, and it's otherwise too close to tell if one is within that margin. Signs are counted likewise. A percentage is null where the mean size is within the margin. Agreement between methods doesn't show that they're right.", "quantities": [{"quantity": "the relaxation volume with the Fermi level tied to the valence band's edge, in Å³", "methods_and_checks": ["Plane-wave PAW DFT, from supercells' stresses, with each method on its own lattice. Against measurements, and as a share of their mean size, HSE06 missed the volumes of 12 dopants in Si, Ge, GaAs and diamond by 20% on average, the pressure shifts of 16 levels in Si, Ge, GaAs and InP by 19%, and the traceless dipoles of 6 defects in Si and diamond by 26%, with every clear sign right. Most of those levels' shifts are largely the band's own. No other host was checked, and so no oxide or nitride."], "members": [{"member": "C on a site of O", "note": "This volume probably depends on the supercell.", "HSE06": 11.2, "DD-r²SCAN": 11.3, "r²SCAN": 11.7}, {"member": "a vacancy of O", "note": "This volume probably depends on the supercell.", "HSE06": 5.5, "DD-r²SCAN": 6.0, "r²SCAN": 5.9}], "agreement": {"margin": 0.7, "all methods": {"on_each_member's_sign": {"agree": 2, "disagree": 0}, "on_each_pair's_order": {"agree": 1, "disagree": 0}}, "DD-r²SCAN against HSE06": {"on_each_member's_sign": {"agree": 2, "disagree": 0}, "on_each_pair's_order": {"agree": 1, "disagree": 0}, "mean_difference": 0.3, "mean_absolute_difference_as_percent_of_the_mean_size": 3.6, "mean_absolute_difference_in_changes_between_members_as_percent_of_their_mean_size": 7.0}, "r²SCAN against HSE06": {"on_each_member's_sign": {"agree": 2, "disagree": 0}, "on_each_pair's_order": {"agree": 1, "disagree": 0}, "mean_difference": 0.45, "mean_absolute_difference_as_percent_of_the_mean_size": 5.4, "mean_absolute_difference_in_changes_between_members_as_percent_of_their_mean_size": 1.8}}}]}